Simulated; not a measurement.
{"material": "amorphous Si₄₆La₂₆Sr₁₈Ti₁₀ oxide", "family": "silicate, aluminate and oxynitride glasses", "design": {"Al": 0, "Mg": 0, "Sr": 18, "La": 26, "Y": 0, "Sc": 0, "Ta": 0, "Ti": 10, "nitrogen": 0}, "nominal_atomic_percent": {"Si": 17.1, "La": 9.66, "Sr": 6.69, "Ti": 3.72, "O": 62.83}, "method": "One small cell of this glass, which a learned potential quenched from the melt. r²SCAN in the DFT code relaxed the atoms without spin, in a cell whose volume the potential had set, and HSE06 was run on the result. A gap lies between a cell's highest filled and lowest empty levels at Γ, so tail and defect states count. The formation energy is from the elements' crystals and O₂ and N₂ molecules, with no correction. The quench is many orders of magnitude faster than any real melt's, and the glass has no hydrogen or pores, so a deposited film may be denser or lighter. This composition may crystallise or unmix when it is really melted.", "check_against_measurements": "None of these values has been checked against measurements.", "atoms_in_the_cell": {"La": 8, "O": 52, "Si": 14, "Sr": 6, "Ti": 3}, "shows_crystalline_order": false, "formation_energy_ev_per_atom": -3.281, "r2scan_gap_ev": 3.883, "hse06_gap_ev": 5.144, "relaxation": {"converged": true, "steps": 8, "energy_change_ev": -0.132, "largest_force_left_ev_per_angstrom": 0.044}, "structure_from_the_learned_potential": {"cubic_cell_side_angstrom": 10.72, "positions_angstrom": {"La": [[4.224, 2.726, 4.814], [0.909, 4.315, 3.68], [3.114, 3.568, 0.935], [0.51, 0.806, 9.669], [7.503, 8.315, 1.676], [8.194, 5.517, 8.828], [8.296, 0.346, 5.084], [7.429, 4.174, 2.591]], "O": [[5.366, 3.767, 6.684], [2.283, 9.769, 10.326], [7.217, 6.089, 0.458], [6.032, 10.232, 0.925], [4.228, 0.28, 3.753], [4.218, 1.558, 1.36], [4.436, 6.165, 7.386], [6.025, 2.466, 3.4], [3.711, 4.211, 9.203], [0.168, 9.399, 6.596], [3.195, 6.991, 3.504], [7.968, 2.406, 6.027], [2.053, 3.222, 5.968], [1.708, 0.561, 5.666], [4.878, 6.462, 9.918], [1.179, 5.126, 1.392], [6.922, 0.768, 9.529], [2.681, 9.72, 7.657], [5.088, 5.475, 4.84], [9.221, 1.515, 0.035], [0.862, 3.185, 10.38], [6.921, 2.183, 1.032], [5.176, 4.708, 1.316], [5.862, 10.716, 5.899], [2.289, 8.709, 5.27], [1.008, 2.13, 2.312], [9.671, 3.761, 1.541], [6.916, 6.1, 6.767], [4.824, 9.985, 9.163], [10.075, 9.611, 9.025], [8.826, 1.651, 3.149], [7.522, 3.283, 9.421], [2.308, 6.4, 8.939], [3.029, 1.214, 9.112], [9.291, 9.079, 3.647], [9.834, 8.05, 1.322], [6.643, 10.367, 3.398], [10.622, 10.54, 1.738], [9.564, 4.401, 7.046], [5.228, 8.492, 4.644], [7.045, 8.735, 9.765], [10.436, 2.433, 5.286], [0.511, 1.877, 7.69], [9.733, 7.26, 7.857], [1.198, 8.661, 2.924], [8.343, 9.22, 6.776], [10.185, 5.346, 10.046], [5.205, 7.32, 1.686], [9.01, 4.45, 4.477], [0.728, 6.575, 4.513], [3.042, 3.737, 3.255], [7.005, 6.655, 3.395]], "Si": [[3.212, 10.341, 9.12], [1.72, 9.759, 6.332], [7.716, 1.991, 10.344], [10.381, 9.071, 2.45], [5.513, 5.341, 6.42], [0.06, 4.369, 0.476], [9.683, 8.873, 7.645], [3.783, 5.803, 8.876], [5.394, 10.123, 4.469], [1.03, 1.983, 6.186], [1.852, 7.651, 4.085], [9.142, 3.46, 5.792], [6.236, 10.069, 10.058], [5.59, 6.11, 0.63]], "Sr": [[5.178, 2.366, 8.541], [2.451, 0.003, 2.105], [8.99, 6.883, 5.257], [1.063, 4.388, 8.161], [0.633, 7.65, 10.132], [5.981, 8.537, 7.295]], "Ti": [[5.765, 1.116, 2.148], [5.114, 6.93, 3.626], [10.01, 1.72, 1.882]]}}, "structure_relaxed_by_dft": {"cubic_cell_side_angstrom": 10.72, "positions_angstrom": {"La": [[4.248, 2.761, 4.817], [0.908, 4.287, 3.704], [3.136, 3.599, 0.955], [0.492, 0.816, 9.641], [7.521, 8.356, 1.699], [8.22, 5.488, 8.831], [8.306, 0.343, 5.102], [7.45, 4.162, 2.547]], "O": [[5.38, 3.793, 6.692], [2.259, 9.813, 10.331], [7.244, 6.118, 0.477], [6.045, 10.253, 0.915], [4.254, 0.286, 3.745], [4.191, 1.525, 1.352], [4.411, 6.165, 7.391], [6.033, 2.476, 3.373], [3.731, 4.222, 9.235], [0.137, 9.318, 6.578], [3.192, 7.002, 3.493], [7.976, 2.403, 6.025], [2.081, 3.162, 5.965], [1.651, 0.526, 5.679], [4.937, 6.456, 9.908], [1.187, 5.067, 1.416], [6.897, 0.764, 9.503], [2.601, 9.719, 7.693], [5.079, 5.492, 4.845], [9.194, 1.476, 0.03], [0.886, 3.163, 10.389], [6.902, 2.182, 1.014], [5.184, 4.786, 1.371], [5.874, 10.668, 5.888], [2.314, 8.69, 5.295], [1.005, 2.128, 2.356], [9.654, 3.729, 1.491], [6.899, 6.133, 6.781], [4.796, 9.969, 9.167], [10.061, 9.631, 9.009], [8.874, 1.663, 3.141], [7.527, 3.281, 9.434], [2.336, 6.407, 9.003], [3.034, 1.231, 9.053], [9.282, 9.107, 3.631], [9.852, 8.045, 1.329], [6.661, 10.369, 3.389], [10.631, 10.531, 1.723], [9.576, 4.424, 7.004], [5.233, 8.491, 4.59], [7.025, 8.745, 9.722], [10.448, 2.447, 5.273], [0.469, 1.878, 7.673], [9.675, 7.265, 7.903], [1.192, 8.668, 2.957], [8.319, 9.225, 6.781], [10.221, 5.337, 10.046], [5.217, 7.377, 1.676], [8.991, 4.441, 4.453], [0.737, 6.569, 4.543], [3.059, 3.763, 3.279], [7.009, 6.658, 3.389]], "Si": [[3.192, 10.359, 9.12], [1.68, 9.729, 6.346], [7.706, 1.967, 10.336], [10.386, 9.073, 2.451], [5.504, 5.369, 6.423], [0.074, 4.344, 0.471], [9.646, 8.868, 7.656], [3.806, 5.809, 8.901], [5.415, 10.12, 4.444], [1.018, 1.965, 6.182], [1.854, 7.644, 4.104], [9.138, 3.463, 5.773], [6.219, 10.068, 10.045], [5.619, 6.155, 0.641]], "Sr": [[5.171, 2.374, 8.53], [2.435, 10.717, 2.143], [8.977, 6.852, 5.264], [1.118, 4.376, 8.162], [0.629, 7.664, 10.113], [5.982, 8.532, 7.316]], "Ti": [[5.745, 1.124, 2.133], [5.118, 6.926, 3.6], [10.028, 1.697, 1.874]]}}, "run_times": ["a learned potential's quench at 7 K/ps in LAMMPS, 4 melts to a run, 4 runs (398 to 401 atoms): 2,965 to 3,030 s each on 4 vCPUs (AMD EPYC).", "a learned potential's quench of 6 small cells in LAMMPS (81 atoms): 294 s on 4 vCPUs (AMD EPYC).", "r²SCAN relaxation, 6 runs (81 to 83 atoms): 55 to 161 s each on 16 vCPUs (Intel Xeon).", "r²SCAN single point, 6 runs (81 to 83 atoms): 8 to 16 s each on 16 vCPUs (Intel Xeon).", "HSE06 single point, 6 runs (81 to 83 atoms): 21 to 38 s each on 16 vCPUs (Intel Xeon)."]}